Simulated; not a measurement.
{"material": "P-4m2 Ga₂AsP(001) [zincblende (100)] on Cmc2₁ Bi₂GeO₅(100)", "family": "junctions of semiconductors and insulators", "design": {"substrate": "Bi2GeO5", "film": "Ga2AsP", "fit": 1}, "method": "One abrupt interface between two stoichiometric slabs in vacuum, at 0 K, with the film strained to the substrate. Indices are on the axes of each space group's standard setting. Each crystal was relaxed beforehand in r²SCAN+rVV10 in VASP. The learned potential PET-MAD ranked its faces and endings, and with D3 chose the arrangement, and but for magnetic metals and some other magnets set the film's thinning and inner displacements and each slab's far face, which DFT holds as they are. r²SCAN+rVV10 in our DFT code (PAW, 480 eV, dipole correction) relaxed up to 6 Å on each side of the interface, and the same atoms of each slab alone, for up to three pairs of endings. The values are those of the pair with the highest work of separation less the cost of its two cuts, which is the potential's less what the bare slabs gain in DFT. A further search with PET-MAD and D3 then tried Ga₂AsP(001) with endings that keep alternate atoms of a plane, as on a chessboard. Its best pair of endings was relaxed in the same way, with its next if that was within 0.5 J/m², unless the potential put them over 1.5 J/m² behind the first search's best. They're ranked against single points of the first search's leading pair on that build, whose relaxed bare substrate they use where they share it. In that ranking the cuts' costs are from the bare slabs' DFT energies. Any lead of under 0.4 J/m² then counts as a tie, as does one against a further pair that rests on the cost of a slab whose two faces are unlike. Band edges are those of the unstrained bulk crystals in HSE06, plus any spin–orbit shift, lined up by the atoms' potentials in each slab's middle, and followed to the interface along any field there. The spin–orbit shifts of Bi₂GeO₅ are HSE06's own, on that build. They're how far the whole zone's edges move, against the mean potential, when the coupling is turned on. The spin–orbit shifts of Ga₂AsP are from r²SCAN in VASP.", "check_against_measurements": {"summary": "The valence offsets were compared with published measurements on 103 pairs, whatever face was measured, and the conduction offsets on 40, many of them derived from measured gaps. They were 0.91 and 0.93 eV off (root mean square). Half of the valence offsets were within 0.38 eV, but 19 missed by over 1 eV, and the worst by 3.9 eV. Sorted afterwards, those with a face that is said to be made neutral by a partly filled plane, or with a warning of a field, did no better than predicting no change, and those with a gap of over 6 eV were about 1.2 eV off. The work and the dipole are unchecked. About a fifth of the library was added after this comparison: most of its magnets, ordered alloys and semimetals, every crystal of over 24 atoms, and those with Pr, Nd or a noble gas.", "properties": {"valence offset": {"bar": "missed, with a mean error in a change of 0.92 eV, against a bar of 0.35 and 1.76 for predicting no change", "least_change_taken_as_resolved": "0.95 eV"}, "conduction offset": {"bar": "missed, with a mean error in a change of 0.70 eV, against a bar of 0.35 and 1.42 for predicting no change", "least_change_taken_as_resolved": "0.95 eV"}}}, "known_limit": "Our DFT code often warns that a k-mesh, which is shifted off Γ, lacks the crystal's symmetry. For 107 bulk crystals with that warning, the HSE06 gaps were within 0.1 eV of VASP's. Its effect on the slabs is untested.", "warnings": ["Under this face, Ga₂AsP's ordered cell has planes with unlike shares of As and P, where a random alloy's are alike. So its bare levels and the values belong to this ordering and ending, and needn't be the alloy's.", "Ga₂AsP is a small ordered cell, which stands for a crystal whose mixed atoms are usually disordered. Its gap and band edges may differ from a random one's by a few tenths of an eV.", "Nothing tests how far the two crystals would react in time, or whether this interface could be grown. Other faces, endings or oxygen contents can give very different values."], "caution": "Some of these results are doubtful; see the notes after them.", "substrate": {"formula": "Bi2GeO5", "space_group": "Cmc2_1", "lattice_lengths_A": [15.671, 5.484, 5.356], "face": "(100)", "cells_in_the_ending": 1, "outer_planes_before_relaxing": "O₂, Bi₂ at 1.3 Å, O₂ at 2.4 Å (the cut goes through a plane of O₄, and leaves it partly filled, with O₂)", "on_the_relaxed_bare_face": "each element's outermost atom lies at a depth of 0.0 Å for O, 0.9 Å for Bi and 3.5 Å for Ge", "hse06_gap_eV": 3.43, "r2scan_rvv10_gap_without_spin_orbit_coupling_eV": 2.92, "spin_orbit_coupling_included": true, "bare_ionisation_energy_eV": 8.12, "bare_electron_affinity_eV": 4.69}, "film": {"formula": "Ga2AsP", "space_group": "P-4m2", "lattice_lengths_A": [3.912, 3.912, 5.561], "face": "(001)", "cells_in_the_ending": 2, "outer_planes_before_relaxing": "P, Ga₂ at 1.3 Å, As₂ at 2.8 Å", "on_the_relaxed_bare_face": "each element's outermost atom lies at a depth of 0.0 Å for P, 1.7 Å for Ga and 3.1 Å for As", "note": "The lattice lengths are the unstrained crystal's, and the bare levels the strained film's.", "hse06_gap_eV": 1.76, "r2scan_rvv10_gap_without_spin_orbit_coupling_eV": 1.45, "spin_orbit_coupling_included": true, "bare_ionisation_energy_eV": null, "bare_electron_affinity_eV": null}, "fit": "2 cells of Ga₂AsP(001) on 1 of Bi₂GeO₅(100), in 29.4 Å² and 80 atoms; the film is strained by −0.9% and −3.2% in the plane and +2.0% along its normal", "values": {"valence_offset_eV": 2.53, "conduction_offset_eV": 0.86, "work_of_separation_J_per_m2": null, "shortest_distance_across_A": 1.59, "interface_dipole_eV": null, "alignment": "staggered (type II), with the lower conduction edge in Bi₂GeO₅ and the higher valence edge in Ga₂AsP"}, "standard_errors": {"work_of_separation_J_per_m2": null, "valence_offset_eV": 0.26, "conduction_offset_eV": 0.26, "interface_dipole_eV": null, "shortest_distance_across_A": 0.17}, "definitions": {"valence_offset_eV": "The film's valence edge less the substrate's.", "conduction_offset_eV": "The film's conduction edge less the substrate's.", "work_of_separation_J_per_m2": "The energy to part the interface into two relaxed slabs, with the film still strained.", "shortest_distance_across_A": "The shortest distance between an atom of the substrate and one of the film.", "interface_dipole_eV": "How far joining raises the film's levels against the substrate's, from where a common vacuum level puts them.", "standard_errors": "Rough allowances for tied endings, a field in a slab, charge in r²SCAN's bands or a semimetal's gap on the k-mesh. They aren't statistical, and leave out the method's own error."}, "search": ["Bi₂GeO₅ ends, before relaxing and in one cell of its face, in O₂, Bi₂ at 1.3 Å, O₂ at 2.4 Å (the cut goes through a plane of O₄, and leaves it partly filled, with O₂)", "Ga₂AsP(001) is made neutral by a partly filled outer plane, and ends, before relaxing and in 2 cells of its face, in P, Ga₂ at 1.3 Å, As₂ at 2.8 Å", "Ga₂AsP's indices are on its ordered cell's axes, and its (001) is the (100) face of its parent zincblende"], "other_endings": null, "bonding": "shortest distance across 1.59 Å (P–O, the film's atom first); contacts within 1.17 times their covalent radii and 0.7 Å of both atoms' shortest: P–O 6.8 per nm² at 1.59–1.62 Å, Ga–Bi 6.8 per nm² at 2.75 Å", "structure": {"cell_A": [[5.356, 0.0, 0.0], [0.0, 5.484, 0.0], [0.0, 0.0, 60.48]], "symbols": "O O Bi Bi O O Ge Ge O O O O Bi Bi O O O O Bi Bi O O Ge Ge O O O O Bi Bi O O O O Bi Bi O O Ge Ge O O O O Bi Bi O O P Ga Ga As As Ga Ga P P Ga Ga As As Ga Ga P P Ga Ga As As Ga Ga P P Ga Ga As As Ga Ga P", "substrate_atoms": 48, "positions_from_the_learned_potential_A": [[1.81, 4.87, 6.63], [4.49, 0.64, 6.63], [5.33, 4.47, 7.51], [2.65, 1.03, 7.52], [3.41, 5.01, 9.0], [0.73, 0.48, 9.01], [0.23, 1.7, 10.13], [2.9, 3.8, 10.12], [3.95, 2.35, 9.84], [1.27, 3.14, 9.84], [0.36, 1.16, 11.77], [3.04, 4.34, 11.77], [2.69, 1.23, 12.77], [0.02, 4.26, 12.77], [4.14, 0.05, 14.04], [1.46, 5.43, 14.04], [1.46, 2.69, 14.07], [4.14, 2.79, 14.07], [0.02, 1.52, 15.34], [2.69, 3.97, 15.34], [3.13, 1.81, 16.45], [0.45, 3.68, 16.45], [0.17, 4.46, 17.97], [2.84, 1.03, 17.97], [3.81, 4.99, 17.97], [1.13, 0.49, 17.97], [0.45, 3.68, 19.49], [3.13, 1.81, 19.49], [2.69, 3.97, 20.61], [0.02, 1.52, 20.61], [4.14, 2.79, 21.88], [1.46, 2.69, 21.88], [1.46, 5.43, 21.91], [4.14, 0.05, 21.91], [0.02, 4.26, 23.18], [2.69, 1.23, 23.18], [3.08, 4.5, 24.28], [0.5, 0.99, 24.35], [0.18, 1.76, 25.85], [2.87, 3.77, 25.83], [3.84, 2.28, 25.85], [1.14, 3.3, 25.99], [0.49, 0.95, 27.35], [3.27, 4.69, 27.25], [2.97, 2.13, 30.26], [5.27, 4.56, 28.04], [4.85, 0.06, 30.01], [1.35, 3.86, 30.23], [3.03, 2.11, 53.85], [4.04, 1.07, 52.16], [2.02, 3.13, 52.15], [3.03, 4.85, 50.78], [0.35, 2.1, 50.75], [1.68, 0.71, 49.28], [4.38, 3.49, 49.28], [3.03, 2.1, 47.91], [0.35, 4.84, 47.91], [4.37, 0.73, 46.55], [1.69, 3.47, 46.55], [3.03, 4.84, 45.08], [0.35, 2.1, 45.08], [1.69, 0.73, 43.61], [4.37, 3.47, 43.61], [3.03, 2.1, 42.24], [0.35, 4.84, 42.24], [4.37, 0.73, 40.87], [1.69, 3.47, 40.87], [3.03, 4.84, 39.41], [0.35, 2.1, 39.41], [1.69, 0.73, 37.94], [4.37, 3.47, 37.94], [3.03, 2.1, 36.56], [0.35, 4.84, 36.59], [4.37, 0.71, 35.21], [1.68, 3.49, 35.21], [3.02, 4.85, 33.74], [0.35, 2.1, 33.77], [1.74, 0.8, 32.3], [4.28, 3.37, 32.31], [0.39, 4.76, 31.1]], "relaxed_positions_A": [[1.81, 4.87, 6.63], [4.49, 0.64, 6.63], [5.33, 4.47, 7.51], [2.65, 1.03, 7.52], [3.41, 5.01, 9.0], [0.73, 0.48, 9.01], [0.23, 1.7, 10.13], [2.9, 3.8, 10.12], [3.95, 2.35, 9.84], [1.27, 3.14, 9.84], [0.36, 1.16, 11.77], [3.04, 4.34, 11.77], [2.69, 1.23, 12.77], [0.02, 4.26, 12.77], [4.14, 0.05, 14.04], [1.46, 5.43, 14.04], [1.46, 2.69, 14.07], [4.14, 2.79, 14.07], [0.02, 1.52, 15.34], [2.69, 3.97, 15.34], [3.13, 1.81, 16.45], [0.45, 3.68, 16.45], [0.17, 4.46, 17.97], [2.84, 1.03, 17.97], [3.81, 4.99, 17.97], [1.13, 0.49, 17.97], [0.45, 3.68, 19.49], [3.13, 1.81, 19.49], [2.69, 3.97, 20.61], [0.02, 1.52, 20.61], [4.14, 2.79, 21.88], [1.46, 2.69, 21.88], [1.46, 5.43, 21.91], [4.14, 0.05, 21.91], [0.02, 4.26, 23.18], [2.69, 1.23, 23.18], [3.07, 4.51, 24.24], [0.48, 0.96, 24.31], [0.16, 1.75, 25.82], [2.86, 3.77, 25.8], [3.83, 2.28, 25.76], [1.13, 3.28, 25.9], [0.43, 0.96, 27.33], [3.25, 4.69, 27.21], [2.95, 2.19, 30.17], [5.25, 4.54, 28.05], [4.85, 0.08, 29.97], [1.35, 3.9, 30.15], [3.02, 2.12, 53.8], [4.03, 1.08, 52.1], [2.01, 3.14, 52.09], [3.01, 4.85, 50.72], [0.33, 2.11, 50.69], [1.66, 0.72, 49.22], [4.36, 3.5, 49.22], [3.01, 2.11, 47.86], [0.34, 4.85, 47.86], [4.35, 0.74, 46.49], [1.68, 3.48, 46.49], [3.01, 4.85, 45.02], [0.34, 2.11, 45.02], [1.68, 0.74, 43.55], [4.35, 3.48, 43.55], [3.01, 2.11, 42.18], [0.34, 4.85, 42.18], [4.35, 0.74, 40.82], [1.68, 3.48, 40.82], [3.01, 4.85, 39.35], [0.34, 2.11, 39.35], [1.68, 0.74, 37.88], [4.35, 3.48, 37.88], [3.01, 2.11, 36.5], [0.34, 4.85, 36.53], [4.36, 0.71, 35.16], [1.67, 3.5, 35.15], [3.01, 4.86, 33.67], [0.33, 2.1, 33.71], [1.73, 0.84, 32.23], [4.3, 3.4, 32.23], [0.4, 4.79, 31.07]], "largest_force_eV_per_A": 0.063}, "notes_on_the_results": {"warnings": ["Bi₂GeO₅'s bare levels, and so the dipole, are those of its partly filled plane, and may be far from a real surface's. So may the line-up, where the crystals hardly bond.", "Alone, the slab of Ga₂AsP has states deep in its gap, as a face that isn't fully reconstructed does. Its bare levels, the dipole and the work may therefore be far from a real surface's, and so may the line-up where the crystals hardly bond.", "The joined cell has rearranged, moving an atom of Bi in Bi₂GeO₅ by 2.0 Å, and another search could end elsewhere.", "The crystals have begun to react or mix, and the values include that. These atoms have lost at least half of their shortest bonds to their own crystal, and are bonded to the other: 1 Bi of Bi₂GeO₅ (from O to Ga) and 1 O of Bi₂GeO₅ (from Bi to P).", "Another arrangement ties with the reported one, so its values could have come first.", "The comparison with measurements was made on an earlier build than this pair's runs, and wasn't repeated on theirs.", "The comparison with measurements had no search of the whole zone, and took every spin–orbit shift from r²SCAN, so it doesn't test how the edges of Bi₂GeO₅ are found here."], "why_null": "Values of bare_ionisation_energy_eV, bare_electron_affinity_eV, work_of_separation_J_per_m2, interface_dipole_eV and other_endings that aren't known to be sound are left out."}, "run_times": ["structure search with the learned potential PET-MAD and D3 (80 atoms): 157 s on 16 vCPUs (AMD EPYC).", "r²SCAN+rVV10 potentials and edges of a bulk crystal in our DFT code, 2 runs (4 to 16 atoms): 7 to 19 s each on 16 vCPUs (AMD EPYC, Intel Xeon).", "HSE06 band edges of a bulk crystal in our DFT code, 2 runs (4 to 16 atoms): 6 to 34 s each on 16 vCPUs (AMD EPYC, Intel Xeon).", "r²SCAN+rVV10 relaxation of a slab in our DFT code, 5 runs (32 to 80 atoms): 69 to 576 s each on 16 vCPUs (Intel Xeon).", "r²SCAN+rVV10 single point of a slab in our DFT code, 5 runs (32 to 80 atoms): 25 to 145 s each on 16 vCPUs (AMD EPYC, Intel Xeon).", "structure search with the learned potential PET-MAD and D3 (80 atoms): 298 s on 16 vCPUs (AMD EPYC).", "r²SCAN+rVV10 single point of a slab in our DFT code, 3 runs (80 atoms): 73 to 171 s each on 16 vCPUs (AMD EPYC, Intel Xeon).", "r²SCAN+rVV10 single point of a slab in our DFT code, 4 runs (32 to 48 atoms): 32 to 74 s each on 8 vCPUs (AMD EPYC, Intel Xeon).", "potentials and band edges of a bulk crystal in our DFT code, in r²SCAN+rVV10, 2 runs (4 to 16 atoms): 4 to 12 s each on 16 vCPUs (AMD EPYC, Intel Xeon).", "r²SCAN+rVV10 relaxation of a slab in our DFT code, 2 runs (80 atoms): 266 to 403 s each on 16 vCPUs (AMD EPYC).", "r²SCAN+rVV10 relaxation of a slab in our DFT code, 2 runs (32 atoms): 213 to 445 s each on 8 vCPUs (Intel Xeon).", "energies of bare slabs, with their faces cut and relaxed, in the learned potential PET-MAD with D3, 2 runs (32 atoms): 29 s each on 4 vCPUs (AMD EPYC).", "HSE06 band edges of Bi₂GeO₅, at listed points and over the zone, in our DFT code (16 atoms): 24 s on 16 vCPUs (Intel Xeon).", "HSE06 band edges of Bi₂GeO₅ over the zone, without and with spin–orbit coupling, each started from r²SCAN, in our DFT code (16 atoms): 368 s on 16 vCPUs (Intel Xeon).", "HSE06 band edges of Ga₂AsP, at listed points and over the zone, in our DFT code (4 atoms): 11 s on 16 vCPUs (Intel Xeon)."]}